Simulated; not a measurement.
{"series": "Substitutional Re at the 1/2⟨111⟩ edge dislocation in bcc elements", "what_changes": "the host", "about": "These values are gathered from the members' own records, and the series may have further members that aren't given here. A pair of members is compared in the methods that have both. The methods disagree on it if two put it in opposite orders, each by more than any stated margin, and it's otherwise too close to tell if one is within that margin. Signs are counted likewise. A percentage is null where the mean size is within the margin. Agreement between methods doesn't show that they're right.", "quantities": [{"quantity": "the binding energy at the best place found, in eV (positive for attraction)", "methods_and_checks": ["Plane-wave PAW DFT, on periodic arrays of dislocations 1 to 4 nm apart. PBEsol relaxed the structures, or RPBE those of Fe, Co and Ni, and the other methods are single points. This kind of calculation narrowly missed its check against measurements. r²SCAN gave 9 of 13 bindings within a factor of 1.5 (median error 18%), while H in Al, N in Fe, O in Ta and Ag in Al were 36 to 70% too weak. Differences between like cases had 13 of 16 signs right, but a median error of 53%, where 50% was allowed. That covers only the hosts Al, Fe, Ni, Cu, Ag, Ta and W."], "members": [{"member": "Nb", "note": "Its record lists doubts.", "PBEsol": -0.08, "r²SCAN": -0.1, "RPBE": -0.06}, {"member": "Mo", "PBEsol": 0.28, "r²SCAN": 0.3, "RPBE": 0.29}, {"member": "Ta", "PBEsol": 0.07, "r²SCAN": 0.09, "RPBE": 0.11}, {"member": "W", "PBEsol": 0.53, "r²SCAN": 0.53, "RPBE": 0.52}], "agreement": {"margin": 0.03, "all methods": {"on_each_member's_sign": {"agree": 4, "disagree": 0}, "on_each_pair's_order": {"agree": 6, "disagree": 0}}, "r²SCAN against PBEsol": {"on_each_member's_sign": {"agree": 4, "disagree": 0}, "on_each_pair's_order": {"agree": 6, "disagree": 0}, "mean_difference": 0.005, "mean_absolute_difference_as_percent_of_the_mean_size": 6.2, "mean_absolute_difference_in_changes_between_members_as_percent_of_their_mean_size": 6.9}, "RPBE against PBEsol": {"on_each_member's_sign": {"agree": 4, "disagree": 0}, "on_each_pair's_order": {"agree": 6, "disagree": 0}, "mean_difference": 0.015, "mean_absolute_difference_as_percent_of_the_mean_size": 8.3, "mean_absolute_difference_in_changes_between_members_as_percent_of_their_mean_size": 7.8}}}]}